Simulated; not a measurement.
{"formula": "Nb2VS4", "space_group": "C2/m", "property": "magnetocrystalline anisotropy and orbital moments", "method": {"name": "r²SCAN with spin–orbit coupling, in the projected form, by second variation, summed by tetrahedra", "program": "dft", "known_error": "On 20 ferromagnetic metals in our tests, given their measured structures and orders, it had the measured easy direction for 16 and the anisotropy constant within a factor of two for 10, but another order can reverse its sign. r²SCAN has no unique form for spins that can tilt. On 60 random magnets with small cells, in the DFT code but with smearing, older PAW data and coarser k-meshes, the spin–orbit part in its multicollinear form, which we trust less, differed from the projected form's by a median of 21%, and had the other sign for 6. In the projected form, second variation came within 10% of self-consistent runs for 56 of the 58 of those that had both."}, "notes": ["The anisotropy is for 0 K, and includes the dipolar energy. We haven't tested the orbital moments against measurements.", "The remaining notes are on the crystal's structure and ground state.", "Without a U, r²SCAN can turn an insulating sulfide or selenide with moments into a metal, as r²SCAN did GaV₄S₈ in our tests, though most such metals had no gap in HSE06 either.", "r²SCAN can give a metal moments that are too large, or that the real one lacks, and can choose the wrong order."], "values": {"anisotropy_constant_MJ_per_m3": 0.063, "anisotropy_energy_meV_per_magnetic_atom": 0.048, "easy_axis": "[0.24 0.05 1]", "hard_axis": "[0.16 1 −0.06]", "direction_is_clear_of_the_k_point_error": true, "orbital_moments_μB": {"spins along [0.24 0.05 1]": {"V": -0.023}, "spins along [−0.38 1 0.08]": {"V": -0.025}}}, "structure": {"cell": {"a": 13.129, "b": 3.4, "c": 6.041, "beta": 115.59}, "sites": [["Nb", "4i", 0.2588, 0, 0.3161], ["V", "2a", 0, 0, 0], ["S", "4i", 0.1046, 0, 0.4435], ["S", "4i", 0.3644, 0, 0.021]], "relaxed_in": "r²SCAN", "starting_structure": "a guess, made by putting other elements into another crystal's structure, and relaxing or resizing it with learned potentials"}, "ground_state": {"method": "r²SCAN", "program": "dft", "energy_above_hull_meV_per_atom": 33, "magnetic_order": "antiferromagnetic"}, "notes_on_the_results": {"notes": ["In the calculated order, spins are opposed in all of the V–V pairs at 3.40 Å. The real crystal's pattern can be another.", "Spin–orbit coupling is added to the collinear state by second variation. In r²SCAN the spin moments within atomic spheres are Nb ±0.03, V ±1.93 μB.", "The easiest direction is [0.24 0.05 1]. Spins along [−0.38 1 0.08] cost 0.048 meV per magnetic atom more, and along [0.16 1 −0.06], the hardest, 0.089. The barrier between the first two is K = 0.063 MJ/m³, to within about 0.002 from the k-points and how they are summed. The order has less symmetry than the crystal, and this is for the domain whose spins are reversed by the shortest step along [110] and kept by that along [1 −1 0].", "In meV per magnetic atom, the energy along [−0.38 1 0.08] less that along [0.24 0.05 1] is made of +0.0391 from spin–orbit coupling in second variation with smearing, +0.0026 from removing the smearing and +0.0060 from the dipolar fields between the atoms (without a sample's shape). Half the change in each element's spin–orbit energy is Nb +0.0202, V +0.0147, S +0.0048. That splits what two elements cause together equally between them, and would add up to the first part if second order were exact.", "Orbital moments are means over a site's atoms, projected on orthogonalised (Löwdin) atomic orbitals, in second variation, and positive where parallel to the atom's spin.", "The dipolar part is summed over the spin density of the run without spin–orbit coupling. It leaves out each atom's field on itself, taking an atom to be all the points that lie nearest to it.", "In its projected form, r²SCAN sees the spin density only along the direction that is being tested, so a tilt of the spins away from that direction has no exchange field.", "The finest k-mesh has 1,440 points. The directions' energies are summed on it by tetrahedra, which have no smearing but converge more slowly with the k-mesh. The density, the spin and orbital moments and the elements' shares have a Gaussian smearing of 0.1 eV. The PAW data and the cutoff, of 429 eV, are the defaults of the DFT code."]}, "run_times": {"this_property": ["r²SCAN single point (14 atoms, 180 k-points, spin-polarised): 11 s on 8 vCPUs (Intel Xeon).", "NumPy and SciPy, dipolar sum over the spin density: 2 s on 8 vCPUs (Intel Xeon).", "r²SCAN single point with force-theorem magnetic anisotropy, continued from the converged state (14 atoms, 180 k-points, 1,440-point k-mesh for the non-self-consistent bands, spin-polarised): 3.2 min on 8 vCPUs (Intel Xeon).", "Together these used 28 vCPU-minutes."]}}